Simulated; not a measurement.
{"material": "P-62m CaAgP(10-10) on Fddd RuGa₂(001)", "family": "junctions of semiconductors and insulators", "design": {"substrate": "RuGa2", "film": "CaAgP", "fit": 1}, "method": "One abrupt interface between two stoichiometric slabs in vacuum, at 0 K, with the film strained to the substrate. Indices are on the axes of each space group's standard setting. Each crystal was relaxed beforehand in r²SCAN+rVV10 in VASP. The learned potential PET-MAD ranked its faces and endings, and with D3 chose the arrangement, and but for magnetic metals and some other magnets set the film's thinning and inner displacements and each slab's far face, which DFT holds as they are. r²SCAN+rVV10 in our DFT code (PAW, 480 eV, dipole correction) relaxed up to 6 Å on each side of the interface, and the same atoms of each slab alone, for up to three pairs of endings. The values are those of the pair with the highest work of separation less the cost of its two cuts, which is the potential's less what the bare slabs gain in DFT. Band edges are those of the unstrained bulk crystals in HSE06, plus any spin–orbit shift, lined up by the atoms' potentials in each slab's middle, and followed to the interface along any field there. The spin–orbit shifts of RuGa₂ and CaAgP are HSE06's own, on that build. They're how far the whole zone's edges move, against the mean potential, when the coupling is turned on. A bare slab's levels follow its field only until a band edge reaches the Fermi level, but the dipole follows it all the way, as the joined cell's levels do.", "check_against_measurements": {"summary": "The valence offsets were compared with published measurements on 103 pairs, whatever face was measured, and the conduction offsets on 40, many of them derived from measured gaps. They were 0.91 and 0.93 eV off (root mean square). Half of the valence offsets were within 0.38 eV, but 19 missed by over 1 eV, and the worst by 3.9 eV. Sorted afterwards, those with a face that is said to be made neutral by a partly filled plane, or with a warning of a field, did no better than predicting no change, and those with a gap of over 6 eV were about 1.2 eV off. The work and the dipole are unchecked. About a fifth of the library was added after this comparison: most of its magnets, ordered alloys and semimetals, every crystal of over 24 atoms, and those with Pr, Nd or a noble gas.", "properties": {"valence offset": {"bar": "missed, with a mean error in a change of 0.92 eV, against a bar of 0.35 and 1.76 for predicting no change", "least_change_taken_as_resolved": "0.95 eV"}, "conduction offset": {"bar": "missed, with a mean error in a change of 0.70 eV, against a bar of 0.35 and 1.42 for predicting no change", "least_change_taken_as_resolved": "0.95 eV"}}}, "warnings": ["Nothing tests how far the two crystals would react in time, or whether this interface could be grown. Other faces, endings or oxygen contents can give very different values."], "caution": "Some of these results are doubtful; see the notes after them.", "substrate": {"formula": "RuGa2", "space_group": "Fddd", "lattice_lengths_A": [4.714, 8.158, 8.668], "face": "(001)", "cells_in_the_ending": 1, "outer_planes_before_relaxing": "RuGa₂, RuGa₂ at 2.2 Å", "on_the_relaxed_bare_face": "each element's outermost atom lies at a depth of 0.0 Å for Ga and 0.2 Å for Ru", "hse06_gap_eV": 0.59, "r2scan_rvv10_gap_without_spin_orbit_coupling_eV": 0.28, "spin_orbit_coupling_included": true, "bare_ionisation_energy_eV": 4.26, "bare_electron_affinity_eV": 3.66}, "film": {"formula": "CaAgP", "space_group": "P-62m", "lattice_lengths_A": [7.004, 7.004, 4.173], "face": "(10-10)", "cells_in_the_ending": 1, "outer_planes_before_relaxing": "Ag, P at 0.5 Å, Ca at 1.0 Å, Ca at 2.0 Å", "on_the_relaxed_bare_face": "each element's outermost atom lies at a depth of 0.0 Å for Ag, 0.3 Å for P and 0.5 Å for Ca", "note": "The lattice lengths are the unstrained crystal's, and the bare levels the strained film's.", "hse06_gap_eV": 0.14, "r2scan_rvv10_gap_without_spin_orbit_coupling_eV": 0.08, "spin_orbit_coupling_included": true, "bare_ionisation_energy_eV": null, "bare_electron_affinity_eV": null}, "fit": "2 cells of CaAgP(10-10) on 3 of RuGa₂(001), with [1-213] along [010], in 57.7 Å² and 171 atoms; the film is strained by +0.9% and −2.2% in the plane and +0.7% along its normal", "values": {"valence_offset_eV": -0.27, "conduction_offset_eV": -0.72, "work_of_separation_J_per_m2": 2.2, "shortest_distance_across_A": 2.5, "interface_dipole_eV": -0.94, "alignment": "a broken gap (type III), with the lower conduction edge in CaAgP and the higher valence edge in RuGa₂"}, "standard_errors": {"valence_offset_eV": 0.2, "conduction_offset_eV": 0.2, "interface_dipole_eV": 0.2}, "definitions": {"valence_offset_eV": "The film's valence edge less the substrate's.", "conduction_offset_eV": "The film's conduction edge less the substrate's.", "work_of_separation_J_per_m2": "The energy to part the interface into two relaxed slabs, with the film still strained.", "shortest_distance_across_A": "The shortest distance between an atom of the substrate and one of the film.", "interface_dipole_eV": "How far joining raises the film's levels against the substrate's, from where a common vacuum level puts them.", "standard_errors": "Rough allowances for tied endings, a field in a slab, charge in r²SCAN's bands or a semimetal's gap on the k-mesh. They aren't statistical, and leave out the method's own error."}, "search": ["the learned potential PET-MAD, with D3's dispersion, relaxed 120 placings of 3 pairs of endings, and has a work of separation of 2.44 J/m² for this one", "RuGa₂ ends, before relaxing and in one cell of its face, in RuGa₂, RuGa₂ at 2.2 Å", "CaAgP ends, before relaxing and in one cell of its face, in Ag, P at 0.5 Å, Ca at 1.0 Å, Ca at 2.0 Å"], "other_endings": ["in the same DFT with CaAgP ending in CaAgP, Ag at 1.5 Å, P at 2.0 Å, Ca at 2.5 Å, which ranks 0.16 J/m² behind: valence offset −0.39 eV, conduction offset −0.84 eV, dipole −1.31 eV and work of separation 2.04 J/m², with P–Ru nearest across (its joined cell's furthest atom, of Ca, moved 0.29 Å; less sure, for a field in a slab, charge in r²SCAN's own bands and states deep in a bare slab's gap)", "in the same DFT with CaAgP ending in Ca, P at 0.5 Å, Ag at 1.0 Å, CaAgP at 2.5 Å, which ranks 0.50 J/m² behind: valence offset −0.25 eV, conduction offset −0.71 eV, dipole −1.96 eV and work of separation 1.69 J/m², with a bare ionisation energy of 2.55 eV for CaAgP and P–Ru nearest across (its joined cell's furthest atom, of Ag, moved 0.59 Å; less sure, for charge in r²SCAN's own bands and states deep in a bare slab's gap)"], "bonding": "shortest distance across 2.50 Å (P–Ru, the film's atom first); contacts within 1.17 times their covalent radii and 0.7 Å of both atoms' shortest: P–Ru 3.5 per nm² at 2.50–2.59 Å, Ag–Ru 3.5 per nm² at 2.62–2.64 Å, P–Ga 3.5 per nm² at 2.65–2.66 Å, Ag–Ga 6.9 per nm² at 2.73–2.74 Å, Ca–Ga 6.9 per nm² at 3.06–3.11 Å", "structure": {"cell_A": [[7.063, 4.082, 0.0], [-7.07, 4.082, 0.0], [0.0, 0.0, 60.48]], "symbols": "Ru Ga Ga Ru Ga Ga Ru Ga Ga Ru Ga Ga Ru Ga Ga Ru Ga Ga Ru Ga Ga Ru Ga Ga Ru Ga Ga Ru Ga Ga Ru Ga Ga Ru Ga Ga Ru Ga Ga Ru Ga Ga Ru Ga Ga Ru Ga Ga Ru Ga Ga Ru Ga Ga Ru Ga Ga Ru Ga Ga Ru Ga Ga Ru Ga Ga Ru Ga Ga Ru Ga Ga Ru Ga Ga Ru Ga Ga Ru Ga Ga Ru Ga Ga Ru Ga Ga Ru Ga Ga Ru Ga Ga Ru Ga Ga Ru Ga Ga Ca Ag P Ag P Ca Ca P Ag Ca Ag P Ag P Ca Ca P Ag Ca Ag P Ag P Ca Ca P Ag Ca Ag P Ag P Ca Ca P Ag Ca Ag P Ag P Ca Ca P Ag Ca Ag P Ag P Ca Ca P Ag Ca Ag P Ag P Ca Ca P Ag Ca Ag P Ag P Ca Ca P Ag", "substrate_atoms": 99, "positions_from_the_learned_potential_A": [[-1.19, 6.12, 7.22], [1.21, 4.74, 7.0], [1.13, 7.5, 6.99], [-2.36, 4.08, 9.35], [-0.01, 5.42, 9.27], [-4.72, 2.75, 9.27], [-0.0, 4.08, 11.49], [0.02, 6.8, 11.45], [2.33, 5.44, 11.45], [1.17, 6.12, 13.62], [-3.55, 3.39, 13.62], [-1.16, 4.77, 13.62], [-1.18, 6.12, 15.79], [1.19, 4.77, 15.79], [1.15, 7.47, 15.79], [-2.36, 4.08, 17.96], [-0.02, 5.43, 17.96], [-4.7, 2.73, 17.96], [-0.0, 4.08, 20.12], [0.01, 6.81, 20.12], [2.33, 5.43, 20.12], [1.17, 6.12, 22.29], [-3.55, 3.39, 22.29], [-1.16, 4.77, 22.29], [-1.18, 6.13, 24.43], [1.2, 4.77, 24.45], [1.16, 7.47, 24.46], [-2.38, 4.08, 26.58], [-0.02, 5.46, 26.58], [-4.68, 2.75, 26.65], [0.02, 4.08, 28.6], [-0.01, 6.8, 28.81], [2.33, 5.42, 28.85], [1.17, 2.04, 7.22], [-3.5, 4.74, 7.0], [3.49, 3.42, 6.99], [-0.01, 8.16, 9.35], [-4.72, 5.42, 9.27], [4.7, 2.75, 9.27], [-4.72, 4.08, 11.49], [2.38, 2.72, 11.45], [-2.38, 5.44, 11.45], [3.53, 2.04, 13.62], [5.87, 3.39, 13.62], [1.19, 0.69, 13.62], [1.18, 2.04, 15.79], [-3.52, 4.77, 15.79], [3.51, 3.39, 15.79], [0.0, 0.0, 17.96], [2.34, 1.35, 17.96], [4.73, 2.73, 17.96], [-4.71, 4.08, 20.12], [2.37, 2.73, 20.12], [-2.38, 5.43, 20.12], [3.53, 2.04, 22.29], [5.87, 3.39, 22.29], [1.19, 0.69, 22.29], [1.18, 2.04, 24.43], [-3.53, 4.78, 24.46], [3.52, 3.39, 24.45], [-7.05, 4.08, 26.6], [-4.73, 5.43, 26.65], [-2.35, 6.8, 26.62], [-4.72, 4.08, 28.84], [2.33, 2.77, 28.86], [-2.36, 5.42, 28.85], [3.52, 6.12, 7.22], [5.92, 4.74, 7.0], [-1.22, 3.42, 6.99], [2.35, 4.08, 9.35], [4.7, 5.42, 9.27], [-0.01, 2.75, 9.27], [4.71, 4.08, 11.49], [-2.34, 2.72, 11.45], [-0.02, 1.36, 11.45], [-1.18, 2.04, 13.62], [1.16, 3.39, 13.62], [3.55, 4.77, 13.62], [-3.53, 2.04, 15.79], [-1.16, 0.69, 15.79], [-1.2, 3.39, 15.79], [2.35, 4.08, 17.96], [4.69, 5.43, 17.96], [0.02, 2.73, 17.96], [4.71, 4.08, 20.12], [-2.34, 2.73, 20.12], [-0.02, 1.35, 20.12], [-1.18, 2.04, 22.29], [1.16, 3.39, 22.29], [3.55, 4.77, 22.29], [3.53, 6.12, 24.43], [-1.15, 0.7, 24.46], [-1.21, 3.4, 24.45], [2.37, 4.08, 26.59], [4.67, 5.44, 26.62], [0.02, 2.71, 26.58], [4.68, 4.08, 28.71], [-2.33, 2.73, 28.85], [0.02, 1.36, 28.81], [-3.13, 2.05, 53.47], [1.28, 4.09, 53.33], [-0.31, 6.13, 53.49], [5.87, 4.09, 51.98], [3.25, 4.09, 51.58], [1.13, 6.13, 50.99], [-2.35, 2.05, 49.93], [-0.3, 4.09, 49.43], [2.35, 4.1, 48.97], [0.32, 6.13, 47.43], [5.02, 4.09, 47.43], [3.24, 6.14, 47.43], [2.35, 4.09, 45.89], [6.77, 4.09, 45.39], [-2.37, 2.06, 44.92], [1.16, 6.14, 43.83], [3.24, 4.1, 43.36], [5.88, 4.1, 42.86], [-3.21, 2.04, 41.32], [1.49, 4.09, 41.32], [-0.3, 6.14, 41.32], [5.88, 4.09, 39.78], [3.24, 4.09, 39.29], [1.16, 6.14, 38.81], [-2.37, 2.06, 37.73], [-0.29, 4.1, 37.25], [2.35, 4.1, 36.76], [0.32, 6.15, 35.24], [5.0, 4.1, 35.24], [3.24, 6.15, 35.2], [2.31, 4.1, 33.78], [6.81, 4.1, 33.27], [-2.41, 2.02, 32.68], [1.24, 6.1, 31.56], [3.28, 4.09, 30.86], [6.09, 4.09, 30.93], [-3.13, 6.13, 53.47], [-5.78, 4.09, 53.33], [-0.31, 2.05, 53.49], [-1.2, 4.09, 51.98], [-3.81, 4.09, 51.58], [1.13, 2.05, 50.99], [-2.35, 6.13, 49.93], [6.77, 4.09, 49.43], [-4.72, 4.1, 48.97], [0.33, 2.04, 47.43], [-2.05, 4.09, 47.43], [3.24, 2.05, 47.43], [-4.72, 4.09, 45.89], [-0.29, 4.09, 45.39], [-2.37, 6.14, 44.92], [1.17, 2.06, 43.83], [-3.83, 4.1, 43.36], [-1.18, 4.1, 42.86], [-3.21, 6.13, 41.32], [-5.58, 4.09, 41.32], [-0.29, 2.05, 41.32], [-1.19, 4.09, 39.78], [-3.83, 4.09, 39.29], [1.17, 2.06, 38.81], [-2.37, 6.14, 37.73], [6.77, 4.1, 37.25], [-4.72, 4.1, 36.76], [0.32, 2.05, 35.24], [-2.05, 4.1, 35.22], [3.24, 2.04, 35.2], [-4.72, 4.1, 33.66], [-0.25, 4.1, 33.27], [-2.42, 6.17, 32.69], [1.23, 2.09, 31.57], [-3.8, 4.1, 31.13], [-1.2, 4.11, 30.96]], "relaxed_positions_A": [[-1.19, 6.12, 7.22], [1.21, 4.74, 7.0], [1.13, 7.5, 6.99], [-2.36, 4.08, 9.35], [-0.01, 5.42, 9.27], [-4.72, 2.75, 9.27], [-0.0, 4.08, 11.49], [0.02, 6.8, 11.45], [2.33, 5.44, 11.45], [1.17, 6.12, 13.62], [-3.55, 3.39, 13.62], [-1.16, 4.77, 13.62], [-1.18, 6.12, 15.79], [1.19, 4.77, 15.79], [1.15, 7.47, 15.79], [-2.36, 4.08, 17.96], [-0.02, 5.43, 17.96], [-4.7, 2.73, 17.96], [-0.0, 4.08, 20.12], [0.01, 6.81, 20.12], [2.33, 5.43, 20.12], [1.17, 6.12, 22.29], [-3.55, 3.39, 22.29], [-1.16, 4.77, 22.29], [-1.18, 6.12, 24.45], [1.2, 4.77, 24.45], [1.16, 7.47, 24.46], [-2.37, 4.09, 26.61], [-0.01, 5.45, 26.61], [-4.68, 2.75, 26.65], [0.06, 4.08, 28.69], [0.0, 6.83, 28.83], [2.35, 5.41, 28.84], [1.17, 2.04, 7.22], [-3.5, 4.74, 7.0], [3.49, 3.42, 6.99], [-0.01, 8.16, 9.35], [-4.72, 5.42, 9.27], [4.7, 2.75, 9.27], [-4.72, 4.08, 11.49], [2.38, 2.72, 11.45], [-2.38, 5.44, 11.45], [3.53, 2.04, 13.62], [5.87, 3.39, 13.62], [1.19, 0.69, 13.62], [1.18, 2.04, 15.79], [-3.52, 4.77, 15.79], [3.51, 3.39, 15.79], [0.0, 0.0, 17.96], [2.34, 1.35, 17.96], [4.73, 2.73, 17.96], [-4.71, 4.08, 20.12], [2.37, 2.73, 20.12], [-2.38, 5.43, 20.12], [3.53, 2.04, 22.29], [5.87, 3.39, 22.29], [1.19, 0.69, 22.29], [1.18, 2.04, 24.46], [-3.53, 4.77, 24.46], [3.52, 3.39, 24.45], [-7.06, 4.08, 26.64], [-4.72, 5.43, 26.65], [-2.35, 6.8, 26.63], [-4.7, 4.09, 28.87], [2.36, 2.76, 28.84], [-2.33, 5.41, 28.85], [3.52, 6.12, 7.22], [5.92, 4.74, 7.0], [-1.22, 3.42, 6.99], [2.35, 4.08, 9.35], [4.7, 5.42, 9.27], [-0.01, 2.75, 9.27], [4.71, 4.08, 11.49], [-2.34, 2.72, 11.45], [-0.02, 1.36, 11.45], [-1.18, 2.04, 13.62], [1.16, 3.39, 13.62], [3.55, 4.77, 13.62], [-3.53, 2.04, 15.79], [-1.16, 0.69, 15.79], [-1.2, 3.39, 15.79], [2.35, 4.08, 17.96], [4.69, 5.43, 17.96], [0.02, 2.73, 17.96], [4.71, 4.08, 20.12], [-2.34, 2.73, 20.12], [-0.02, 1.35, 20.12], [-1.18, 2.04, 22.29], [1.16, 3.39, 22.29], [3.55, 4.77, 22.29], [3.53, 6.13, 24.46], [-1.16, 0.69, 24.46], [-1.2, 3.39, 24.45], [2.37, 4.08, 26.61], [4.68, 5.44, 26.63], [0.02, 2.72, 26.61], [4.68, 4.08, 28.75], [-2.32, 2.76, 28.85], [0.02, 1.33, 28.83], [-3.14, 2.05, 53.53], [1.27, 4.09, 53.4], [-0.33, 6.13, 53.55], [5.85, 4.09, 52.05], [3.24, 4.09, 51.65], [1.11, 6.13, 51.05], [-2.36, 2.05, 50.0], [-0.31, 4.09, 49.5], [2.33, 4.1, 49.04], [0.31, 6.13, 47.5], [5.01, 4.09, 47.49], [3.22, 6.14, 47.49], [2.33, 4.09, 45.95], [6.76, 4.09, 45.46], [-2.38, 2.06, 44.99], [1.15, 6.14, 43.9], [3.23, 4.1, 43.43], [5.87, 4.1, 42.93], [-3.22, 2.04, 41.39], [1.47, 4.09, 41.39], [-0.31, 6.14, 41.39], [5.86, 4.09, 39.85], [3.23, 4.09, 39.36], [1.15, 6.14, 38.88], [-2.38, 2.06, 37.8], [-0.31, 4.1, 37.32], [2.33, 4.1, 36.83], [0.32, 6.14, 35.29], [5.01, 4.1, 35.29], [3.23, 6.14, 35.28], [2.27, 4.1, 33.84], [6.78, 4.1, 33.31], [-2.43, 2.04, 32.75], [1.21, 6.09, 31.6], [3.3, 4.1, 30.94], [6.05, 4.09, 30.98], [-3.14, 6.14, 53.53], [-5.8, 4.09, 53.4], [-0.32, 2.05, 53.55], [-1.21, 4.09, 52.05], [-3.83, 4.09, 51.65], [1.12, 2.05, 51.05], [-2.36, 6.13, 50.0], [6.76, 4.09, 49.5], [-4.73, 4.1, 49.04], [0.31, 2.04, 47.5], [-2.06, 4.09, 47.49], [3.23, 2.05, 47.49], [-4.73, 4.09, 45.95], [-0.31, 4.09, 45.46], [-2.38, 6.14, 44.99], [1.15, 2.06, 43.9], [-3.84, 4.1, 43.43], [-1.2, 4.1, 42.93], [-3.22, 6.13, 41.39], [-5.59, 4.09, 41.39], [-0.31, 2.05, 41.39], [-1.2, 4.09, 39.85], [-3.84, 4.09, 39.36], [1.15, 2.06, 38.88], [-2.38, 6.14, 37.8], [6.76, 4.1, 37.32], [-4.73, 4.1, 36.83], [0.32, 2.05, 35.29], [-2.05, 4.1, 35.28], [3.23, 2.05, 35.28], [-4.76, 4.1, 33.72], [-0.28, 4.1, 33.31], [-2.44, 6.16, 32.75], [1.21, 2.1, 31.6], [-3.82, 4.09, 31.21], [-1.25, 4.1, 30.99]], "largest_force_eV_per_A": 0.025}, "notes_on_the_results": {"warnings": ["Alone, the slab of RuGa₂ has states deep in its gap, as a face that isn't fully reconstructed does. Its bare levels, the dipole and the work may therefore be far from a real surface's, and so may the line-up where the crystals hardly bond.", "The slab of CaAgP carries a field, by which its levels are put 0.21 eV higher at the interface than in its middle. The values are less sure for that.", "In r²SCAN's narrower gaps the two crystals' bands overlap, so charge that passes between them may make the offsets too small.", "The comparison with measurements had no search of the whole zone, and took every spin–orbit shift from r²SCAN, so it doesn't test how the edges of RuGa₂ and CaAgP are found here."], "why_null": "Values of bare_ionisation_energy_eV and bare_electron_affinity_eV that aren't known to be sound are left out."}, "run_times": ["structure search with the learned potential PET-MAD and D3 (171 atoms): 576 s on 16 vCPUs (AMD EPYC).", "r²SCAN+rVV10 potentials and edges of a bulk crystal in our DFT code, 2 runs (6 to 9 atoms): 5 to 7 s each on 16 vCPUs (AMD EPYC).", "HSE06 band edges of a bulk crystal in our DFT code, 2 runs (6 to 9 atoms): 9 to 21 s each on 16 vCPUs (AMD EPYC).", "r²SCAN+rVV10 relaxation of a slab in our DFT code, 7 runs (72 to 171 atoms): 65 to 1,047 s each on 16 vCPUs (AMD EPYC, Intel Xeon).", "r²SCAN+rVV10 single point of a slab in our DFT code, 3 runs (171 atoms): 415 to 500 s each on 60 vCPUs (Intel Xeon).", "r²SCAN+rVV10 single point of a slab in our DFT code, 4 runs (72 to 99 atoms): 77 to 281 s each on 16 vCPUs (AMD EPYC, Intel Xeon).", "HSE06 band edges of RuGa₂, at listed points and over the zone, in our DFT code (6 atoms): 14 s on 16 vCPUs (AMD EPYC).", "HSE06 band edges of RuGa₂ over the zone, without and with spin–orbit coupling, each started from r²SCAN, in our DFT code (6 atoms): 83 s on 16 vCPUs (Intel Xeon).", "HSE06 band edges of CaAgP, at listed points and over the zone, in our DFT code (9 atoms): 17 s on 16 vCPUs (Intel Xeon).", "HSE06 band edges of CaAgP over the zone, without and with spin–orbit coupling, each started from r²SCAN, in our DFT code (9 atoms): 111 s on 16 vCPUs (Intel Xeon)."]}